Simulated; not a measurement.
{"property": "nucleation of a metal on a surface: a small cluster, flat against heaped", "metal": "Nb", "atoms": 2, "substrate": "bare Si(100), with buckled dimers (p(2×2))", "series": ["Nb clusters on bare Si(100), with buckled dimers (p(2×2)), by the number of atoms", "Clusters of 2 atoms on bare Si(100), with buckled dimers (p(2×2)), by the metal", "Clusters of 2 Nb atoms, by the substrate"], "slab": "The slab was cut from the bulk crystal, with 7 atomic layers and an H-capped back. The lowest 2 layers and their H are held. Its cell has 72 atoms. The p(2×2) buckling stands in for the real face's closely related c(4×2).", "method": "Plane-wave PAW DFT, with a dipole correction, a 2×2 k-mesh shifted off Γ and 0.03 eV of Gaussian smearing, from which the energies are extrapolated to none. r²SCAN+rVV10 (cutoff 510 eV) chose the structures. PBEsol (510 eV) and rev-vdW-DF2 (510 eV) relaxed those again wherever they give a value, with no wider search. All are on r²SCAN+rVV10's lattice. HSE06+D3(BJ) (510 eV) gives single points on r²SCAN+rVV10's structures. In the DFT code each final energy had a search for lower electronic states with collinear spins, which doesn't try every magnetic order. There is no spin–orbit, zero-point or thermal term, and no vibrations were calculated. The free atom is in each method's lowest state, which needn't be the real atom's.", "search": "The learned potentials PET-MAD-S v1.6.0 and PET-OMat-S v1.0.0 (with D3) and a third one relaxed 350 random, grown and altered starts, and any that split or came within 4.3 Å of its periodic image was dropped. r²SCAN+rVV10 at 450 eV on a 1×1 k-mesh shifted off Γ began to relax 11 of their low structures, and went on with 4, of which 2 had the full settings. A potential also chose some of the relaxations' steps, but every structure here ends on DFT's own forces (at most 0.06 eV/Å, or 0.08 in the other relaxed methods). In rev-vdW-DF2 the lone adatom is a lower one, at another site or spin than the one that is printed, from a separate search for its diffusion in the same cell. The clusters had no such search, so that is left out of the agreement on the binding's sign.", "definitions": "A cluster is heaped if an atom sits on top of others, or stands over 1.2 Å above one and clearly further from the slab, so an upright one counts. Any other is called flat, and can be tilted, puckered or even three-dimensional. Either may be a saddle. One under which a bond of the slab has parted counts apart, as reacted. Reactions, alloying and defects weren't searched for. But for their difference, the energies are of the lower of flat and heaped, and a positive binding is a gain.", "known_errors": "This method missed our own marks against measurements. In r²SCAN+rVV10, dimers' binding on metals had a median error of 47% (0.09 eV; always guessing the measured median gives 34%), too strong in 6 of 14, with the right sign in 10 of 11 changes over 0.1 eV. Lone atoms' binding, nearly all on metals, had a median error of 26% (0.53 eV; always guessing the measured median gives 15%), too strong in 21 of 26, with the right sign in 48 of 62 changes over 0.1 eV. Whether the flat cluster of six is the lower gave the observed wetting in 50 of 59 pairs, and wrongly said 'wets' in 9 and 'does not wet' in 0, while guessing that metals alone are wetted gets 50. No nitride, silica or passivated face was among these. A search of twice the effort from another seed, on 25 random pairs of this sort, ended over 0.1 eV lower for 8 of 129 structures and as much higher for 1 (by at most 1.2 eV, or 11% of that one's binding against free atoms). It found 6 forms that the first hadn't, and missed 3. With a denser mesh (and a metal one layer thicker) or a wider sheet, the binding per atom of 12 clusters of four against free atoms moved by at most 0.09 eV (2%). Heaped less flat moved by at most 0.11 eV (10% of its mean size), but for one case whose new search missed the lowest heap, by 2.0 eV.", "doubts": ["Some of these results are doubtful; see the notes after them."], "energies_eV": {"binding per atom, against lone adatoms": {"r²SCAN+rVV10": 0.03, "PBEsol": -0.22, "rev-vdW-DF2": -0.09, "HSE06+D3(BJ)": 0.21}, "binding of the last atom, against a lone adatom": {"r²SCAN+rVV10": 0.06, "PBEsol": -0.45, "rev-vdW-DF2": -0.18, "HSE06+D3(BJ)": 0.42}, "energy per atom over the bulk metal": {"r²SCAN+rVV10": 0.98, "PBEsol": 1.18, "rev-vdW-DF2": 1.26}, "binding per atom, against free atoms": {"r²SCAN+rVV10": 5.78, "PBEsol": 6.52, "rev-vdW-DF2": 6.08, "HSE06+D3(BJ)": 5.74}}, "agreement_on_the_sign": {"binding per atom, against lone adatoms": "the methods disagree"}, "forms_not_found": {"heaped": "The potentials' search gave no heaped structure, so DFT tried none."}, "reacted_over_the_lowest_intact_in_r²SCAN+rVV10_eV": -0.63, "structures_in_r²SCAN+rVV10": {"surface_cell_ang": [[10.87, 0.0], [0.0, 10.87]], "flat": {"shape": "a line", "raised_atoms": 0, "distances_between_neighbours_ang": [2.34], "each_atom's_nearest_in_the_slab_ang": ["Si 2.61, Si 2.61, Si 2.69, Si 2.69, Si 2.91", "Si 2.61, Si 2.61, Si 2.69, Si 2.69, Si 2.91"], "heights_over_the_clean_slab's_highest_atom_but_H_ang": [-0.2, -0.2], "largest_move_of_a_slab_atom_but_H_ang": 0.75, "bader_charge_e": 1.55, "atoms'_Hirshfeld_moments_muB": [0.0, 0.0], "moment_of_the_cell_muB": 0.0, "highest_filled_and_lowest_empty_level_on_the_mesh_from_the_vacuum_eV": [-5.04, -4.28], "binding_within_the_cluster_lifted_off_and_frozen_eV": 3.01, "binding_of_that_frozen_cluster_to_the_slab_eV": 8.54, "distance_to_its_periodic_image_ang": 9.4, "atoms_from_its_middle_ang": ["Nb -0.83 -0.83 0.00", "Nb 0.83 0.83 0.00"], "nearest_slab_atoms_ang": ["Si 3.13 -0.38 0.09", "Si -0.39 3.13 0.09", "Si -3.13 0.38 0.09", "Si 0.38 -3.14 0.09", "Si 1.44 -1.44 -1.32", "Si -1.44 1.44 -1.32", "Si 0.00 0.00 -2.66"]}, "reacted": {"shape": "a line", "distances_between_neighbours_ang": [3.03], "each_atom's_nearest_in_the_slab_ang": ["Si 2.47, Si 2.47, Si 2.59, Si 2.59, Si 2.61, Si 2.61", "Si 2.47, Si 2.47, Si 2.59, Si 2.59, Si 2.61, Si 2.61"], "heights_over_the_clean_slab's_highest_atom_but_H_ang": [-0.19, -0.19], "slab_bonds_parted": {"Si–Si": 1}, "largest_move_of_a_slab_atom_but_H_ang": 1.34, "atoms'_Hirshfeld_moments_muB": [0.0, 0.0], "moment_of_the_cell_muB": 0.0, "highest_filled_and_lowest_empty_level_on_the_mesh_from_the_vacuum_eV": [-5.17, -4.79], "distance_to_its_periodic_image_ang": 9.0, "atoms_from_its_middle_ang": ["Nb 1.07 1.07 0.00", "Nb -1.07 -1.07 0.00"], "nearest_slab_atoms_ang": ["Si -0.05 2.78 -1.39", "Si -2.78 0.05 -1.39", "Si 2.78 -0.08 -1.36", "Si 0.08 -2.78 -1.36", "Si 3.55 1.80 0.09", "Si -1.80 -3.55 0.09", "Si -3.55 -1.81 0.07", "Si 1.80 3.55 0.07", "Si -1.50 1.50 0.06", "Si 1.51 -1.50 0.11", "Si -1.27 -1.30 -2.72", "Si 1.30 1.27 -2.72"]}}, "states_in_HSE06+D3(BJ)": {"flat": {"moment_of_the_cell_muB": 0.0, "highest_filled_and_lowest_empty_level_on_the_mesh_from_the_vacuum_eV": [-5.15, -4.09]}, "clean slab": {"band_edges_from_the_vacuum_on_a_2x2_mesh_through_Gamma_eV": [-5.52, -4.79]}}, "lone_adatom": {"binding_against_the_free_atom_eV": {"r²SCAN+rVV10": 5.75, "PBEsol": 6.75, "rev-vdW-DF2": 6.17, "HSE06+D3(BJ)": 5.53}, "in_r²SCAN+rVV10": {"each_atom's_nearest_in_the_slab_ang": ["Si 2.45, Si 2.45, Si 2.46, Si 2.46, Si 2.64, Si 2.64"], "heights_over_the_clean_slab's_highest_atom_but_H_ang": [0.41], "largest_move_of_a_slab_atom_but_H_ang": 0.69, "bader_charge_e": 0.9, "atoms'_Hirshfeld_moments_muB": [0.8], "moment_of_the_cell_muB": 1.0, "highest_filled_and_lowest_empty_level_on_the_mesh_from_the_vacuum_eV": [-5.06, -4.66]}}, "free_atom's_unpaired_electrons": {"r²SCAN+rVV10": 5.0, "PBEsol": 5.0, "rev-vdW-DF2": 5.0, "HSE06+D3(BJ)": 5.0}, "bulk_metal_cohesive_energy_eV": {"r²SCAN+rVV10": 6.76, "PBEsol": 7.7, "rev-vdW-DF2": 7.34}, "clean_slab_in_r²SCAN+rVV10": {"band_edges_from_the_vacuum_on_a_2x2_mesh_through_Gamma_eV": [-5.36, -4.98]}, "notes_on_the_results": {"doubts": ["Under the flat cluster, a slab atom over 4.5 Å away moved by 0.4 Å, so its energy may include a change of the surface itself.", "The lone adatom is only metastable. A separate search found one that stretches or opens a bond of the surface, and is more strongly bound by 0.61 eV in r²SCAN+rVV10 (10% of its binding).", "With 2 Nb a reacted structure lies lower in r²SCAN+rVV10, so the intact ones that the energies use are only metastable.", "The program questioned the state or energy of the lone adatom in HSE06+D3(BJ) (dispersion_reference_change), the free atom in PBEsol (fractionally_occupied_shell), the free atom in rev-vdW-DF2 (fractionally_occupied_shell) and the clean slab in HSE06+D3(BJ) (dispersion_reference_change)."]}, "run_times": ["relaxations with a learned potential, and not DFT, 5 runs (73 to 74 atoms): 1 to 9 s each on one shared H100.", "search for a cluster's structures on the learned potential PET-MAD-S v1.6.0, 2 runs (73 to 74 atoms): 133 to 264 s each on 8 vCPUs (Intel Xeon).", "search for a cluster's structures on the learned potential PET-OMat-S v1.0.0, 2 runs (73 to 74 atoms): 96 to 206 s each on 8 vCPUs (Intel Xeon).", "r²SCAN+rVV10 points of a first look at a cluster, in the DFT code, 9 runs (73 to 74 atoms): 11 to 17 s each on one H100.", "r²SCAN+rVV10 points of a first look at a cluster (first steps chosen on PET-MAD-S v1.6.0, corrected to them), in the DFT code, 5 runs (73 to 74 atoms): 19 to 26 s each on one H100.", "r²SCAN+rVV10 points of a first look at a cluster (first steps chosen on PET-OMat-S v1.0.0, corrected to them), in the DFT code, 5 runs (73 to 74 atoms): 17 to 20 s each on one H100.", "r²SCAN+rVV10 points that relax a cluster (first steps chosen on PET-OMat-S v1.0.0, corrected to them), in the DFT code, 3 runs (73 to 74 atoms): 16 to 31 s each on one H100.", "r²SCAN+rVV10 points that relax a cluster (first steps chosen on PET-MAD-S v1.6.0, corrected to them), in the DFT code, 2 runs (73 to 74 atoms): 20 to 22 s each on one H100.", "r²SCAN+rVV10 points that relax a cluster, in the DFT code (74 atoms): 11 s on one H100.", "r²SCAN+rVV10 points that relax a cluster, with the search for lower states, in the DFT code (74 atoms): 25 s on one H100.", "r²SCAN+rVV10 points that relax a cluster, with the search for lower states (first steps chosen on PET-OMat-S v1.0.0, corrected to them), in the DFT code, 2 runs (73 to 74 atoms): 23 to 35 s each on one H100.", "PBEsol points that relax a cluster, with the search for lower states, in the DFT code (74 atoms): 22 s on one H100.", "rev-vdW-DF2 points that relax a cluster, with the search for lower states, in the DFT code (74 atoms): 23 s on one H100.", "HSE06+D3(BJ) single point of a cluster on its slab, with the search for lower states, in the DFT code, 2 runs (73 to 74 atoms): 27 to 39 s each on one H100.", "r²SCAN+rVV10 single points of a cluster lifted off its slab, with the search for lower states, in the DFT code (2 atoms): 14 s on one H100.", "r²SCAN+rVV10 relaxation of a clean slab (72 atoms): 71 s on 16 vCPUs (AMD EPYC).", "test of whether clusters break a slab's bonds, on the learned potential PET-MAD-S v1.6.0 (76 atoms): 119 s on 4 vCPUs (Intel Xeon).", "test of whether clusters break a slab's bonds, on the learned potential PET-OMat-S v1.0.0 (76 atoms): 66 s on 4 vCPUs (Intel Xeon).", "drawing of a cluster's random starts, 14 runs (73 to 78 atoms): 2 to 5 s each on 4 vCPUs (AMD EPYC, Intel Xeon).", "PBEsol relaxation of a clean slab, 2 runs (72 atoms): 16 to 53 s each on 16 vCPUs (AMD EPYC).", "PBEsol points that relax a cluster, with the search for lower states (first steps chosen on PET-OMat-S v1.0.0, corrected to them), in the DFT code (73 atoms): 35 s on one H100.", "rev-vdW-DF2 relaxation of a clean slab, 2 runs (72 atoms): 32 to 65 s each on 16 vCPUs (AMD EPYC).", "rev-vdW-DF2 points that relax a cluster, with the search for lower states (first steps chosen on PET-OMat-S v1.0.0, corrected to them), in the DFT code (73 atoms): 28 s on one H100.", "r²SCAN+rVV10 single point of a clean slab, with the search for lower states, in the DFT code (72 atoms): 67 s on 16 vCPUs (AMD EPYC).", "r²SCAN+rVV10 states of a free atom in the DFT code (1 atoms): 89 s on 8 vCPUs (AMD EPYC).", "r²SCAN+rVV10 relaxation of a bulk metal in the DFT code (1 atoms): 17 s on 8 vCPUs (AMD EPYC).", "r²SCAN+rVV10 single point of a clean slab, for its band edges, in the DFT code (72 atoms): 10 s on one H200.", "PBEsol single point of a clean slab, with the search for lower states, in the DFT code (72 atoms): 50 s on 16 vCPUs (AMD EPYC).", "PBEsol states of a free atom in the DFT code (1 atoms): 17 s on 8 vCPUs (AMD EPYC).", "PBEsol relaxation of a bulk metal in the DFT code (1 atoms): 14 s on 8 vCPUs (AMD EPYC).", "rev-vdW-DF2 single point of a clean slab, with the search for lower states, in the DFT code (72 atoms): 58 s on 16 vCPUs (AMD EPYC).", "rev-vdW-DF2 states of a free atom in the DFT code (1 atoms): 48 s on 8 vCPUs (AMD EPYC).", "rev-vdW-DF2 relaxation of a bulk metal in the DFT code (1 atoms): 13 s on 8 vCPUs (AMD EPYC).", "HSE06+D3(BJ) single point of a clean slab, with the search for lower states, in the DFT code (72 atoms): 29 s on one H100.", "HSE06+D3(BJ) states of a free atom in the DFT code (1 atoms): 251 s on 8 vCPUs (AMD EPYC).", "HSE06+D3(BJ) single point of a clean slab, for its band edges, in the DFT code (72 atoms): 12 s on one H200."]}